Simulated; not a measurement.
{"material": "Fd-3m Ti₂C(111) on P-3m1 BaMg₂As₂(0001)", "family": "metals on semiconductors and insulators", "design": {"substrate": "BaMg2As2", "film": "Ti2C", "fit": 1}, "method": "One abrupt interface between two stoichiometric slabs in vacuum, at 0 K, with the film strained to the substrate. Indices are on the axes of each space group's standard setting. Each crystal was relaxed beforehand in r²SCAN+rVV10 in VASP. The learned potential PET-MAD ranked its faces and endings, and with D3 chose the arrangement, and but for magnetic metals and some other magnets set the film's thinning and inner displacements and each slab's far face, which DFT holds as they are. r²SCAN+rVV10 in our DFT code (PAW, 480 eV, dipole correction) relaxed up to 6 Å on each side of the interface, and the same atoms of each slab alone, for up to three pairs of endings. The values are those of the pair with the highest work of separation less the cost of its two cuts, which is the potential's less what the bare slabs gain in DFT. Band edges are those of the unstrained bulk crystals in HSE06, plus any spin–orbit shift from r²SCAN in VASP, lined up by the atoms' potentials in each slab's middle, and followed to the interface along any field there.", "check_against_measurements": {"summary": "The barriers were compared with published measurements on 249 pairs, whatever face was measured and with a pair's two barriers related by its measured gap, and were 0.45 eV off for electrons and 0.53 for holes (root mean square), with the largest misses on wide gaps. Their differences between two substrates under one metal beat predicting none, though for electrons only narrowly without the gaps of over 5 eV, but those between two metals on one substrate didn't: they were 0.44 eV off against 0.38, though 70% of those measured at 0.2 eV or more had the right sign. The works were compared with those of 62 pairs, mostly from liquid drops on ceramics or glass and then raised by 28% (the median by which the solid metals' calculated surface energies exceed their liquids' measured surface tensions), and were 0.76 J/m² too high on average, most of all on nitrides, SiC and diamond, and their differences were worse than predicting none (1.04 against 0.54 J/m²). The dipole is unchecked. Where two metals' barriers were calculated to differ by 0.65 eV or more, the measured difference was typically a third of that, so a ranking of metals is the calculation's, and may not hold in real contacts. The 25 electron barriers that were calculated at 0.6 eV or less, with 1.5 eV or more for holes, were 0.5 eV too low on average. About a fifth of the library was added after this comparison: most of its magnets, ordered alloys and semimetals, every crystal of over 24 atoms, and those with Pr, Nd or a noble gas. Eleven electron barriers with those metals, seven of them Cr's, were then 0.77 eV off, or 0.43 without Cr on BN, which was 2.2 eV too low. Three more were stopped unfinished.", "properties": {"electron barrier": {"bar": "missed, with an error in a change of substrate of 0.63 eV, against a bar of 0.40 and 1.31 for predicting no change", "least_change_taken_as_resolved": "0.65 eV"}, "hole barrier": {"bar": "missed, with an error in a change of substrate of 0.80 eV, against a bar of 0.40 and 1.71 for predicting no change", "least_change_taken_as_resolved": "0.8 eV"}}, "failed": {"a barrier's change between two metals on one substrate": "an error of 0.44 eV, against a bar of 0.40 and 0.38 for predicting no change", "work of separation": "an error in a change of 1.04 J/m², against a bar of 0.45 and 0.54 for predicting no change"}}, "known_limit": "Against measurements of liquid metals on crystals with a gap, this method's works of separation did worse than predicting no change. They are those of ideal, clean faces, and can be many times the measured ones, above all on diamond, SiC and nitrides.", "warnings": ["Nothing tests how far the two crystals would react in time, or whether this interface could be grown. Other faces, endings or oxygen contents can give very different values."], "substrate": {"formula": "BaMg2As2", "space_group": "P-3m1", "lattice_lengths_A": [4.468, 4.468, 7.729], "face": "(0001)", "cells_in_the_ending": 1, "outer_planes_before_relaxing": "Mg, As at 0.8 Å, Ba at 2.9 Å", "on_the_relaxed_bare_face": "each element's outermost atom lies at a depth of 0.0 Å for Mg, 0.6 Å for As and 2.8 Å for Ba", "hse06_gap_eV": 1.57, "r2scan_rvv10_gap_without_spin_orbit_coupling_eV": 1.4, "spin_orbit_coupling_included": true, "bare_ionisation_energy_eV": 4.26, "bare_electron_affinity_eV": 2.69}, "film": {"formula": "Ti2C", "space_group": "Fd-3m", "lattice_lengths_A": [8.612, 8.612, 8.612], "face": "(111)", "cells_in_the_ending": 1, "outer_planes_before_relaxing": "Ti₄, C₃ at 1.2 Å, Ti₄ at 2.4 Å", "on_the_relaxed_bare_face": "each element's outermost atom lies at a depth of 0.0 Å for Ti and 1.2 Å for C", "note": "The lattice lengths are the unstrained crystal's, and the bare levels the strained film's.", "bare_work_function_eV": 4.76}, "fit": "4 cells of Ti₂C(111) on 7 of BaMg₂As₂(0001), with [01-1] along [5-4-10], in 121.0 Å² and 249 atoms; the film is strained by −2.9% and −2.9% in the plane and +1.4% along its normal", "values": {"electron_barrier_eV": 0.2, "hole_barrier_eV": 1.37, "work_of_separation_J_per_m2": 2.06, "shortest_distance_across_A": 2.56, "interface_dipole_eV": 1.87}, "standard_errors": {}, "definitions": {"electron_barrier_eV": "The substrate's conduction edge less the Fermi level.", "hole_barrier_eV": "The Fermi level less the substrate's valence edge.", "work_of_separation_J_per_m2": "The energy to part the interface into two relaxed slabs, with the film still strained.", "shortest_distance_across_A": "The shortest distance between an atom of the substrate and one of the film.", "interface_dipole_eV": "How far joining raises the film's levels against the substrate's, from where a common vacuum level puts them."}, "search": ["the learned potential PET-MAD, with D3's dispersion, relaxed 32 placings of 2 pairs of endings, and has a work of separation of 2.34 J/m² for this one", "BaMg₂As₂ ends, before relaxing and in one cell of its face, in Mg, As at 0.8 Å, Ba at 2.9 Å", "Ti₂C ends, before relaxing and in one cell of its face, in Ti₄, C₃ at 1.2 Å, Ti₄ at 2.4 Å"], "other_endings": ["in the same DFT with Ti₂C ending in C, Ti₄ at 1.3 Å, C₃ at 2.5 Å, which ranks 0.48 J/m² behind: electron barrier 0.10 eV, hole barrier 1.48 eV, dipole +2.44 eV and work of separation 1.57 J/m², with a bare work function of 5.23 eV for Ti₂C and C–As nearest across (its joined cell's furthest atom, of As, moved 1.55 Å; less sure, for charge in r²SCAN's own bands and a rearranged joined cell)"], "bonding": "shortest distance across 2.56 Å (Ti–As, the film's atom first); contacts within 1.17 times their covalent radii and 0.7 Å of both atoms' shortest: Ti–As 14.9 per nm² at 2.56–3.02 Å, Ti–Mg 17.4 per nm² at 2.74–3.33 Å", "structure": {"cell_A": [[-2.234, 11.608, 0.0], [-8.936, -7.739, 0.0], [0.0, 0.0, 50.4]], "symbols": "Mg As Ba As Mg Mg As Ba As Mg Mg As Ba As Mg Mg As Ba As Mg Mg As Ba As Mg Mg As Ba As Mg Mg As Ba As Mg Mg As Ba As Mg Mg As Ba As Mg Mg As Ba As Mg Mg As Ba As Mg Mg As Ba As Mg Mg As Ba As Mg Mg As Ba As Mg Mg As Ba As Mg Mg As Ba As Mg Mg As Ba As Mg Mg As Ba As Mg Mg As Ba As Mg Mg As Ba As Mg Mg As Ba As Mg C Ti Ti Ti Ti C C C Ti Ti Ti Ti C Ti Ti Ti Ti C C C Ti Ti Ti Ti C Ti Ti Ti Ti C C C Ti Ti Ti Ti C Ti Ti Ti Ti C C C Ti Ti Ti Ti C Ti Ti Ti Ti C C C Ti Ti Ti Ti C Ti Ti Ti Ti C C C Ti Ti Ti Ti C Ti Ti Ti Ti C C C Ti Ti Ti Ti C Ti Ti Ti Ti C C C Ti Ti Ti Ti C Ti Ti Ti Ti C C C Ti Ti Ti Ti C Ti Ti Ti Ti C C C Ti Ti Ti Ti C Ti Ti Ti Ti C C C Ti Ti Ti Ti C Ti Ti Ti Ti C C C Ti Ti Ti Ti", "substrate_atoms": 105, "positions_from_the_learned_potential_A": [[-4.47, -2.58, 6.82], [-6.71, -1.29, 7.4], [-6.7, -3.86, 9.6], [-4.47, -2.58, 11.7], [-6.7, -1.29, 12.5], [-4.47, -2.58, 14.4], [-6.7, -1.29, 15.2], [-6.7, -3.87, 17.31], [-4.47, -2.58, 19.43], [-6.7, -1.29, 20.23], [-4.47, -2.58, 22.13], [-6.7, -1.29, 22.92], [-6.76, -3.94, 25.17], [-4.83, -2.42, 27.72], [-7.31, -1.01, 27.63], [-6.71, 1.29, 6.82], [-8.94, 2.58, 7.4], [-8.93, 0.0, 9.6], [-6.7, 1.29, 11.7], [-8.94, 2.58, 12.5], [-6.7, 1.29, 14.4], [-8.94, 2.58, 15.2], [-8.94, 0.0, 17.31], [-6.7, 1.29, 19.43], [-8.94, 2.58, 20.23], [-6.7, 1.29, 22.13], [-8.94, 2.58, 22.92], [-8.94, 0.01, 24.63], [-6.24, 1.56, 27.91], [-8.91, 1.93, 27.67], [-2.24, 1.29, 6.82], [-4.47, 2.58, 7.4], [-4.47, 0.0, 9.6], [-2.23, 1.29, 11.7], [-4.47, 2.58, 12.5], [-2.23, 1.29, 14.4], [-4.47, 2.58, 15.2], [-4.47, 0.0, 17.31], [-2.23, 1.29, 19.43], [-4.47, 2.58, 20.23], [-2.23, 1.29, 22.13], [-4.47, 2.58, 22.92], [-4.66, -0.02, 24.95], [-2.24, 1.29, 26.16], [-3.75, 2.57, 27.76], [-4.47, 5.16, 6.82], [-6.71, 6.45, 7.4], [-6.7, 3.87, 9.6], [-4.47, 5.16, 11.7], [-6.7, 6.45, 12.5], [-4.47, 5.16, 14.4], [-6.7, 6.45, 15.2], [-6.7, 3.87, 17.31], [-4.47, 5.16, 19.43], [-6.7, 6.45, 20.23], [-4.47, 5.16, 22.13], [-6.7, 6.45, 22.92], [-6.63, 3.84, 25.15], [-4.06, 5.34, 27.75], [-6.68, 6.39, 27.74], [-8.94, 5.16, 6.82], [-8.94, -5.16, 7.4], [-8.93, -7.73, 9.6], [-8.94, 5.16, 11.7], [-8.94, -5.16, 12.5], [-8.94, 5.16, 14.4], [-8.94, -5.16, 15.2], [0.0, 0.0, 17.31], [-8.94, 5.16, 19.43], [-8.94, -5.16, 20.23], [-8.94, 5.16, 22.13], [-8.94, -5.16, 22.92], [-11.07, 3.71, 24.95], [-8.93, 4.71, 27.71], [-9.28, -5.83, 27.73], [-8.94, -2.58, 6.82], [-2.24, 6.45, 7.4], [-2.23, 3.87, 9.6], [-8.94, -2.58, 11.7], [-2.23, 6.45, 12.5], [-8.94, -2.58, 14.4], [-2.23, 6.45, 15.2], [-2.23, 3.87, 17.31], [-8.94, -2.58, 19.43], [-2.23, 6.45, 20.23], [-8.94, -2.58, 22.13], [-2.23, 6.45, 22.92], [-2.15, 4.05, 24.97], [-8.85, -3.18, 28.0], [-1.62, 6.81, 27.66], [-2.24, 9.03, 6.82], [-2.24, -1.29, 7.4], [-4.47, 7.74, 9.6], [-2.23, 9.03, 11.7], [-2.23, -1.29, 12.5], [-2.23, 9.03, 14.4], [-2.23, -1.29, 15.2], [-4.47, 7.74, 17.31], [-2.23, 9.03, 19.43], [-2.23, -1.29, 20.23], [-2.23, 9.03, 22.13], [-2.23, -1.29, 22.92], [-4.49, 7.8, 25.17], [-2.73, 9.29, 27.88], [-2.62, -0.66, 27.72], [-6.2, 3.51, 43.58], [-4.61, 3.81, 42.48], [-6.73, 1.97, 42.48], [-7.27, 4.73, 42.48], [-3.96, 0.92, 42.37], [-7.87, 3.18, 41.22], [-5.64, 5.11, 41.22], [-5.08, 2.21, 41.22], [-6.2, 3.5, 40.03], [-1.13, 4.48, 39.99], [-3.42, 2.49, 39.99], [-4.0, 5.47, 39.99], [-3.96, 0.92, 38.73], [-7.93, 3.17, 37.46], [-5.62, 5.16, 37.46], [-5.04, 2.17, 37.46], [-2.85, 4.15, 37.39], [-1.17, 4.47, 36.23], [-3.41, 2.53, 36.23], [-3.96, 5.44, 36.23], [-3.96, 0.92, 35.06], [-4.47, 3.84, 34.99], [-2.3, 5.71, 34.99], [-1.77, 2.9, 34.99], [-2.85, 4.15, 33.73], [-1.21, 4.46, 32.48], [-3.36, 2.59, 32.48], [-3.91, 5.41, 32.44], [-6.16, 3.52, 32.4], [-4.47, 3.83, 31.22], [-6.76, 1.91, 31.27], [-1.71, 2.84, 31.26], [-2.8, 4.13, 30.04], [-7.7, 3.21, 29.91], [-5.56, 5.09, 30.03], [-5.04, 2.15, 30.17], [-0.61, 1.57, 43.58], [-7.96, -5.87, 42.48], [-1.14, 0.03, 42.48], [-1.68, 2.8, 42.48], [-9.55, 2.85, 42.37], [-2.29, 1.24, 41.22], [-8.99, -4.56, 41.22], [-10.67, 4.15, 41.22], [-0.62, 1.56, 40.03], [-6.71, 6.41, 39.99], [-9.01, 4.42, 39.99], [-7.35, -4.2, 39.99], [-9.55, 2.86, 38.73], [-2.34, 1.23, 37.46], [-8.97, -4.51, 37.46], [-10.63, 4.11, 37.46], [-8.43, 6.08, 37.39], [-6.76, 6.4, 36.23], [-8.99, 4.47, 36.23], [-7.31, -4.24, 36.23], [-9.55, 2.85, 35.06], [-7.82, -5.84, 34.99], [-5.66, -3.97, 34.99], [-7.35, 4.83, 34.99], [-8.43, 6.07, 33.72], [-6.8, 6.39, 32.45], [-8.93, 4.49, 32.44], [-7.27, -4.3, 32.43], [-0.57, 1.53, 32.4], [-7.83, -5.92, 31.2], [-1.12, -0.07, 31.22], [-7.26, 4.79, 31.19], [-8.39, 6.04, 30.06], [-2.21, 1.24, 30.04], [-8.97, -4.58, 30.16], [-10.64, 4.12, 29.95], [-5.08, -2.3, 43.58], [-3.49, -2.0, 42.48], [-5.61, -3.84, 42.48], [-6.15, -1.07, 42.48], [-5.08, 6.72, 42.37], [-6.76, -2.63, 41.22], [-4.52, -0.69, 41.22], [-6.2, 8.02, 41.22], [-5.08, -2.31, 40.03], [-2.24, 10.28, 39.99], [-4.54, 8.29, 39.99], [-2.88, -0.33, 39.99], [-5.08, 6.73, 38.73], [-6.81, -2.64, 37.46], [-4.51, -0.64, 37.46], [-6.16, 7.98, 37.46], [-3.96, 9.95, 37.39], [-2.29, 10.27, 36.23], [-4.52, 8.34, 36.23], [-2.85, -0.37, 36.23], [-5.08, 6.72, 35.06], [-3.35, -1.97, 34.99], [-1.19, -0.1, 34.99], [-2.88, 8.7, 34.99], [-3.97, 9.95, 33.72], [-2.33, 10.24, 32.48], [-4.53, 8.38, 32.46], [-2.81, -0.39, 32.44], [-5.09, -2.3, 32.35], [-3.43, -1.96, 31.2], [-5.64, -3.92, 31.18], [-2.85, 8.61, 31.27], [-3.94, 9.92, 30.14], [-6.69, -2.64, 29.92], [-4.57, -0.74, 29.91], [-6.21, 8.04, 30.03], [-1.73, 7.37, 43.58], [-9.07, -0.06, 42.48], [-2.26, 5.84, 42.48], [-2.8, 8.6, 42.48], [-8.43, -2.95, 42.37], [-3.41, 7.05, 41.22], [-10.11, 1.24, 41.22], [-9.55, -1.66, 41.22], [-1.73, 7.37, 40.03], [-5.6, 0.61, 39.99], [-7.89, -1.38, 39.99], [-8.47, 1.6, 39.99], [-8.43, -2.95, 38.73], [-3.46, 7.04, 37.46], [-10.09, 1.3, 37.46], [-9.51, -1.7, 37.46], [-7.31, 0.28, 37.39], [-5.64, 0.6, 36.23], [-7.87, -1.34, 36.23], [-8.43, 1.57, 36.23], [-8.43, -2.95, 35.06], [-8.94, -0.03, 34.99], [-6.77, 1.84, 34.99], [-6.24, -0.97, 34.99], [-7.31, 0.27, 33.73], [-5.68, 0.56, 32.46], [-7.83, -1.3, 32.46], [-8.4, 1.54, 32.49], [-1.73, 7.34, 32.42], [-8.98, -0.04, 31.29], [-2.27, 5.75, 31.19], [-6.21, -1.03, 31.16], [-7.35, 0.34, 30.11], [-3.33, 7.05, 29.94], [-10.15, 1.12, 30.06], [-9.45, -1.65, 30.12]], "relaxed_positions_A": [[-4.47, -2.58, 6.82], [-6.71, -1.29, 7.4], [-6.7, -3.86, 9.6], [-4.47, -2.58, 11.7], [-6.7, -1.29, 12.5], [-4.47, -2.58, 14.4], [-6.7, -1.29, 15.2], [-6.7, -3.87, 17.31], [-4.47, -2.58, 19.43], [-6.7, -1.29, 20.23], [-4.47, -2.58, 22.13], [-6.7, -1.29, 22.92], [-6.73, -3.95, 25.26], [-4.86, -2.33, 27.77], [-7.35, -0.97, 27.65], [-6.71, 1.29, 6.82], [-8.94, 2.58, 7.4], [-8.93, 0.0, 9.6], [-6.7, 1.29, 11.7], [-8.94, 2.58, 12.5], [-6.7, 1.29, 14.4], [-8.94, 2.58, 15.2], [-8.94, 0.0, 17.31], [-6.7, 1.29, 19.43], [-8.94, 2.58, 20.23], [-6.7, 1.29, 22.13], [-8.94, 2.58, 22.92], [-8.94, 0.01, 24.6], [-6.24, 1.6, 27.96], [-8.93, 1.87, 27.68], [-2.24, 1.29, 6.82], [-4.47, 2.58, 7.4], [-4.47, 0.0, 9.6], [-2.23, 1.29, 11.7], [-4.47, 2.58, 12.5], [-2.23, 1.29, 14.4], [-4.47, 2.58, 15.2], [-4.47, 0.0, 17.31], [-2.23, 1.29, 19.43], [-4.47, 2.58, 20.23], [-2.23, 1.29, 22.13], [-4.47, 2.58, 22.92], [-4.68, -0.0, 24.98], [-2.23, 1.28, 26.16], [-3.73, 2.54, 27.78], [-4.47, 5.16, 6.82], [-6.71, 6.45, 7.4], [-6.7, 3.87, 9.6], [-4.47, 5.16, 11.7], [-6.7, 6.45, 12.5], [-4.47, 5.16, 14.4], [-6.7, 6.45, 15.2], [-6.7, 3.87, 17.31], [-4.47, 5.16, 19.43], [-6.7, 6.45, 20.23], [-4.47, 5.16, 22.13], [-6.7, 6.45, 22.92], [-6.62, 3.87, 25.25], [-4.04, 5.31, 27.8], [-6.72, 6.38, 27.72], [-8.94, 5.16, 6.82], [-8.94, -5.16, 7.4], [-8.93, -7.73, 9.6], [-8.94, 5.16, 11.7], [-8.94, -5.16, 12.5], [-8.94, 5.16, 14.4], [-8.94, -5.16, 15.2], [0.0, 0.0, 17.31], [-8.94, 5.16, 19.43], [-8.94, -5.16, 20.23], [-8.94, 5.16, 22.13], [-8.94, -5.16, 22.92], [-11.07, 3.69, 24.97], [-9.01, 4.63, 27.77], [-9.3, -5.83, 27.76], [-8.94, -2.58, 6.82], [-2.24, 6.45, 7.4], [-2.23, 3.87, 9.6], [-8.94, -2.58, 11.7], [-2.23, 6.45, 12.5], [-8.94, -2.58, 14.4], [-2.23, 6.45, 15.2], [-2.23, 3.87, 17.31], [-8.94, -2.58, 19.43], [-2.23, 6.45, 20.23], [-8.94, -2.58, 22.13], [-2.23, 6.45, 22.92], [-2.12, 4.05, 24.99], [-8.8, -3.21, 28.07], [-1.6, 6.78, 27.65], [-2.24, 9.03, 6.82], [-2.24, -1.29, 7.4], [-4.47, 7.74, 9.6], [-2.23, 9.03, 11.7], [-2.23, -1.29, 12.5], [-2.23, 9.03, 14.4], [-2.23, -1.29, 15.2], [-4.47, 7.74, 17.31], [-2.23, 9.03, 19.43], [-2.23, -1.29, 20.23], [-2.23, 9.03, 22.13], [-2.23, -1.29, 22.92], [-4.51, 7.77, 25.27], [-2.78, 9.24, 27.95], [-2.61, -0.66, 27.76], [-6.19, 3.51, 43.65], [-4.59, 3.81, 42.55], [-6.72, 1.97, 42.55], [-7.25, 4.73, 42.55], [-3.95, 0.92, 42.44], [-7.86, 3.18, 41.29], [-5.63, 5.11, 41.29], [-5.07, 2.21, 41.29], [-6.19, 3.5, 40.1], [-1.12, 4.48, 40.06], [-3.41, 2.49, 40.06], [-3.98, 5.47, 40.06], [-3.95, 0.92, 38.8], [-7.92, 3.17, 37.53], [-5.61, 5.17, 37.53], [-5.03, 2.17, 37.53], [-2.83, 4.15, 37.46], [-1.16, 4.47, 36.3], [-3.39, 2.53, 36.3], [-3.95, 5.44, 36.3], [-3.95, 0.92, 35.13], [-4.46, 3.84, 35.06], [-2.29, 5.71, 35.06], [-1.75, 2.9, 35.06], [-2.83, 4.16, 33.79], [-1.2, 4.46, 32.52], [-3.36, 2.6, 32.53], [-3.89, 5.41, 32.5], [-6.16, 3.53, 32.44], [-4.47, 3.84, 31.28], [-6.76, 1.93, 31.31], [-1.71, 2.84, 31.32], [-2.79, 4.14, 30.08], [-7.69, 3.22, 29.93], [-5.55, 5.11, 30.06], [-5.06, 2.21, 30.18], [-0.6, 1.57, 43.65], [-7.94, -5.86, 42.55], [-1.13, 0.03, 42.55], [-1.67, 2.8, 42.55], [-9.54, 2.85, 42.44], [-2.28, 1.24, 41.29], [-8.98, -4.56, 41.29], [-10.65, 4.15, 41.29], [-0.6, 1.57, 40.1], [-6.7, 6.41, 40.06], [-8.99, 4.43, 40.06], [-7.34, -4.2, 40.06], [-9.54, 2.86, 38.8], [-2.33, 1.23, 37.53], [-8.96, -4.51, 37.53], [-10.62, 4.11, 37.53], [-8.42, 6.08, 37.46], [-6.74, 6.4, 36.3], [-8.98, 4.47, 36.3], [-7.3, -4.24, 36.3], [-9.54, 2.86, 35.13], [-7.81, -5.84, 35.06], [-5.64, -3.97, 35.06], [-7.34, 4.83, 35.06], [-8.41, 6.08, 33.77], [-6.8, 6.41, 32.49], [-8.93, 4.5, 32.49], [-7.25, -4.3, 32.48], [-0.56, 1.53, 32.47], [-7.83, -5.92, 31.26], [-1.13, -0.06, 31.28], [-7.27, 4.79, 31.24], [-8.39, 6.03, 30.09], [-2.21, 1.24, 30.11], [-8.98, -4.62, 30.19], [-10.64, 4.12, 30.0], [-5.07, -2.3, 43.65], [-3.48, -1.99, 42.55], [-5.6, -3.84, 42.55], [-6.14, -1.07, 42.55], [-5.07, 6.72, 42.44], [-6.74, -2.63, 41.29], [-4.51, -0.69, 41.29], [-6.18, 8.02, 41.29], [-5.07, -2.3, 40.1], [-2.23, 10.28, 40.06], [-4.53, 8.29, 40.06], [-2.87, -0.33, 40.06], [-5.07, 6.73, 38.8], [-6.8, -2.64, 37.53], [-4.49, -0.64, 37.53], [-6.15, 7.98, 37.53], [-3.95, 9.95, 37.46], [-2.28, 10.27, 36.3], [-4.51, 8.34, 36.3], [-2.83, -0.37, 36.3], [-5.07, 6.73, 35.13], [-3.34, -1.97, 35.06], [-1.18, -0.1, 35.06], [-2.87, 8.7, 35.06], [-3.96, 9.94, 33.78], [-2.33, 10.24, 32.53], [-4.53, 8.38, 32.49], [-2.8, -0.41, 32.51], [-5.09, -2.29, 32.38], [-3.43, -1.96, 31.23], [-5.64, -3.91, 31.21], [-2.84, 8.62, 31.31], [-3.94, 9.94, 30.18], [-6.7, -2.62, 29.96], [-4.57, -0.71, 29.95], [-6.23, 8.06, 30.02], [-1.72, 7.38, 43.65], [-9.06, -0.06, 42.55], [-2.25, 5.84, 42.55], [-2.79, 8.6, 42.55], [-8.42, -2.95, 42.44], [-3.39, 7.05, 41.29], [-10.1, 1.24, 41.29], [-9.54, -1.66, 41.29], [-1.72, 7.37, 40.1], [-5.58, 0.61, 40.06], [-7.88, -1.38, 40.06], [-8.45, 1.6, 40.06], [-8.42, -2.95, 38.8], [-3.45, 7.04, 37.53], [-10.08, 1.3, 37.53], [-9.5, -1.7, 37.53], [-7.3, 0.28, 37.46], [-5.63, 0.6, 36.3], [-7.86, -1.34, 36.3], [-8.42, 1.57, 36.3], [-8.42, -2.95, 35.13], [-8.92, -0.03, 35.06], [-6.76, 1.84, 35.06], [-6.22, -0.97, 35.06], [-7.3, 0.28, 33.78], [-5.68, 0.58, 32.49], [-7.83, -1.28, 32.51], [-8.38, 1.54, 32.53], [-1.73, 7.34, 32.46], [-8.98, -0.02, 31.33], [-2.25, 5.76, 31.24], [-6.21, -1.02, 31.21], [-7.35, 0.36, 30.14], [-3.31, 7.06, 29.97], [-10.15, 1.11, 30.08], [-9.45, -1.63, 30.15]], "largest_force_eV_per_A": 0.046}, "run_times": ["structure search with the learned potential PET-MAD and D3 (249 atoms): 572 s on 16 vCPUs (AMD EPYC).", "r²SCAN+rVV10 potentials and edges of a bulk crystal in our DFT code (5 atoms): 4 s on 16 vCPUs (AMD EPYC).", "HSE06 band edges of a bulk crystal in our DFT code (5 atoms): 6 s on 16 vCPUs (AMD EPYC).", "r²SCAN+rVV10 relaxation of a slab in our DFT code, 5 runs (105 to 249 atoms): 88 to 2,414 s each on 16 vCPUs (AMD EPYC, Intel Xeon).", "r²SCAN+rVV10 single point of a slab in our DFT code, 2 runs (249 atoms): 808 to 1,022 s each on 60 vCPUs (Intel Xeon).", "r²SCAN+rVV10 single point of a slab in our DFT code, 3 runs (105 to 144 atoms): 184 to 443 s each on 16 vCPUs (AMD EPYC)."]}